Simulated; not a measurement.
{"formula": "FrCu2IBr2", "space_group": "P2_1/m", "property": "Bader charges", "method": {"name": "r²SCAN+rVV10, with Bader's analysis of the density", "program": "our DFT code", "known_error": "In our tests on over 100 crystals, our DFT code's and VASP's mean charges of an element differed by 0.01 e in the median, and by about 0.3 e at most, in perchlorates, where our DFT code's match a calculation with all the electrons."}, "notes": ["A Bader charge is not an oxidation state: in a salt it's usually smaller, and in an alloy it also counts how the atoms share the space.", "Our own script averages the atoms' charges, and gives any maximum of the density on a bond between two like atoms of a non-metal or metalloid to those atoms.", "The values leave out spin–orbit coupling.", "The remaining notes are on the crystal's structure and ground state.", "Nearly all the compounds of Fr from which the hull is built are copies of like elements' compounds, so a missing competing phase is likelier than usual.", "r²SCAN+rVV10 puts Cu's and Ag's filled d levels too high, so such a compound's gap is typically 1 to 2 eV too narrow, and can close."], "values": {"mean_charges_e": {"Fr": 0.86, "Cu": 0.42, "I": -0.38, "Br": -0.66}, "mean_basin_volumes_Å3": {"Fr": 42.5, "Cu": 14.2, "I": 39.0, "Br": 36.3}}, "structure": {"cell": {"a": 7.82, "b": 6.038, "c": 8.124, "beta": 108.02}, "sites": [["Fr", "2e", 0.1486, 0.25, 0.3282], ["Cu", "4f", 0.3819, 0.5304, 0.8543], ["I", "2e", 0.654, 0.25, 0.8808], ["Br", "2e", 0.1333, 0.25, 0.7945], ["Br", "2e", 0.655, 0.25, 0.4072]], "relaxed_in": "r²SCAN+rVV10", "starting_structure": "a guess, made by putting other elements into another crystal's structure, with its cell estimated from like compounds, by learned potentials and a fit to DFT's volumes"}, "ground_state": {"method": "r²SCAN+rVV10", "program": "our DFT code", "energy_above_hull_meV_per_atom": 0, "magnetic_order": "none"}, "run_times": {"this_property": ["Our DFT code, r²SCAN+rVV10 single point with Bader charges (12 atoms, 96 k-points): 13 s on 16 vCPUs (AMD EPYC)."]}}